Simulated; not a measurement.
{"material": "amorphous Ge₃₆Te₆₄", "family": "chalcogenide glasses", "design": {"Ge": 36, "As": 0, "Sb": 0, "Si": 0, "Ga": 0, "chalcogens": {"Te": 100}}, "nominal_atomic_percent": {"Ge": 36, "Te": 64.0}, "method": "One small cell of this glass, which a learned potential quenched from the melt. r²SCAN-D3 in the DFT code relaxed the atoms without spin, in a cell whose volume the potential had set, and HSE06 was run on the result. A gap lies between a cell's highest filled and lowest empty levels at Γ. The gap without tail states leaves about four orbitals per hundred atoms out of each band. The formation energy is from the elements' crystals, with no correction. The quench is many orders of magnitude faster than any real melt's, and the glass has no hydrogen or pores, so a deposited film may be denser or lighter. This composition may crystallise or unmix when it is really melted. In tests r²SCAN-D3 lowered the potential's resting cells by 20 to 75 meV/atom, so the potential's structures are approximate.", "check_against_measurements": "None of these values has been checked against measurements.", "atoms_in_the_cell": {"Ge": 29, "Te": 51}, "shows_crystalline_order": false, "formation_energy_ev_per_atom": 0.049, "r2scan_gap_ev": 0.481, "r2scan_gap_without_tail_states_ev": 0.855, "hse06_gap_ev": 0.751, "hse06_gap_without_tail_states_ev": 1.162, "relaxation": {"converged": true, "steps": 15, "energy_change_ev": -2.655, "largest_force_left_ev_per_angstrom": 0.049}, "structure_from_the_learned_potential": {"cubic_cell_side_angstrom": 13.852, "positions_angstrom": {"Ge": [[10.006, 10.156, 13.472], [11.299, 5.442, 0.105], [11.942, 9.009, 9.955], [8.875, 8.234, 6.931], [6.348, 5.147, 6.058], [13.205, 10.103, 6.696], [8.394, 1.856, 5.658], [10.195, 7.12, 10.444], [7.279, 3.184, 0.427], [0.488, 6.0, 2.329], [3.051, 13.381, 4.07], [3.808, 9.523, 12.387], [0.874, 1.753, 9.3], [11.339, 1.264, 7.557], [12.5, 12.365, 11.991], [6.128, 10.302, 9.141], [12.189, 3.544, 4.063], [4.27, 2.897, 11.95], [10.075, 11.689, 7.507], [7.304, 13.451, 2.864], [2.212, 7.714, 1.78], [4.247, 12.998, 10.951], [1.859, 10.007, 9.194], [11.103, 3.563, 1.707], [13.095, 0.112, 6.133], [3.463, 4.387, 8.349], [9.426, 6.304, 12.642], [3.368, 10.967, 3.282], [2.832, 2.84, 1.937]], "Te": [[4.484, 12.291, 8.384], [0.631, 3.793, 0.907], [4.165, 6.379, 6.796], [8.075, 8.291, 13.51], [13.831, 5.491, 4.796], [13.671, 1.417, 3.944], [7.078, 3.603, 8.068], [11.377, 4.953, 9.68], [4.705, 2.125, 7.855], [2.972, 0.311, 1.48], [7.898, 7.28, 9.155], [4.72, 4.129, 0.495], [12.988, 13.622, 0.525], [9.629, 0.258, 3.831], [0.512, 7.763, 9.809], [3.039, 3.368, 4.471], [4.088, 5.169, 10.733], [4.159, 8.498, 9.805], [5.779, 3.55, 4.046], [8.093, 4.164, 11.991], [10.292, 10.843, 2.109], [10.813, 1.379, 0.224], [12.347, 11.745, 4.915], [12.49, 9.649, 12.669], [9.69, 12.507, 12.08], [5.611, 13.526, 4.875], [2.055, 1.509, 11.696], [7.978, 10.565, 6.212], [2.035, 7.511, 13.077], [1.594, 0.104, 7.349], [6.157, 11.205, 11.74], [8.201, 6.654, 5.005], [8.637, 4.198, 2.415], [9.322, 10.666, 9.956], [6.182, 1.312, 11.121], [10.627, 3.506, 6.268], [8.916, 0.251, 7.935], [1.09, 9.928, 2.562], [0.893, 4.126, 8.198], [7.459, 10.919, 2.114], [4.826, 9.182, 4.57], [1.824, 9.513, 6.449], [2.003, 11.406, 11.778], [4.661, 11.173, 0.997], [13.035, 11.474, 8.942], [12.149, 7.299, 1.67], [6.917, 0.596, 0.429], [4.657, 7.263, 2.604], [12.957, 4.953, 11.984], [11.549, 8.062, 7.059], [12.243, 1.31, 10.019]]}}, "structure_relaxed_by_dft": {"cubic_cell_side_angstrom": 13.852, "positions_angstrom": {"Ge": [[10.13, 10.013, 13.724], [11.445, 5.29, 13.717], [11.826, 9.132, 10.095], [8.693, 8.304, 6.755], [6.469, 5.088, 5.893], [12.876, 10.066, 6.774], [7.574, 1.286, 5.774], [10.329, 7.014, 10.317], [7.399, 3.029, 0.404], [0.387, 6.224, 2.197], [2.971, 0.175, 4.089], [3.615, 9.619, 12.022], [1.033, 1.821, 9.33], [11.306, 1.181, 7.401], [12.522, 12.296, 11.963], [6.041, 10.444, 9.326], [12.291, 3.441, 3.971], [4.471, 2.898, 11.747], [9.735, 11.532, 7.513], [7.459, 13.29, 2.898], [2.016, 8.061, 1.746], [4.354, 13.103, 11.35], [1.675, 10.465, 9.207], [11.179, 3.399, 1.525], [13.314, 0.133, 6.238], [3.632, 4.507, 8.313], [9.474, 6.141, 12.502], [2.822, 11.461, 3.387], [2.952, 2.884, 1.764]], "Te": [[4.765, 12.735, 8.658], [0.812, 4.082, 0.741], [4.329, 6.385, 6.63], [8.274, 8.106, 13.684], [0.173, 5.354, 4.638], [13.596, 1.193, 3.843], [7.2, 3.845, 8.101], [11.6, 4.956, 9.516], [4.903, 2.328, 7.746], [3.354, 0.289, 1.386], [8.033, 7.231, 9.063], [4.933, 4.14, 0.342], [13.299, 13.709, 0.288], [9.508, 0.224, 4.201], [0.445, 7.901, 9.583], [3.188, 3.737, 4.255], [4.371, 5.254, 10.685], [3.978, 8.601, 9.6], [5.958, 3.329, 3.968], [8.13, 3.928, 11.902], [10.494, 10.815, 2.271], [10.771, 0.948, 0.657], [12.858, 11.801, 4.884], [12.526, 9.574, 12.667], [9.565, 12.211, 12.211], [5.653, 13.27, 4.805], [2.148, 1.556, 11.745], [7.448, 10.54, 6.396], [2.811, 7.44, 13.203], [1.838, 13.786, 7.618], [5.95, 10.895, 12.139], [8.121, 6.721, 4.769], [8.746, 4.202, 2.261], [9.163, 10.431, 10.042], [6.418, 1.246, 11.192], [10.75, 3.466, 6.155], [8.921, 0.166, 8.212], [0.76, 10.287, 2.124], [1.064, 4.179, 8.221], [7.539, 10.772, 2.153], [3.666, 9.554, 5.058], [1.211, 8.563, 6.864], [1.79, 11.508, 11.849], [4.541, 11.168, 1.448], [12.796, 11.515, 8.968], [11.841, 7.145, 1.656], [7.095, 0.427, 0.485], [4.261, 7.826, 3.033], [13.238, 4.984, 11.822], [11.276, 8.033, 6.495], [12.325, 1.447, 9.858]]}}, "run_times": ["a learned potential's quench at 0.5 K/ps in LAMMPS, 4 melts to a run, 4 runs (400 atoms): 4,213 to 4,802 s each on 4 vCPUs (AMD EPYC, Intel Xeon).", "a learned potential's quench of 6 small cells in LAMMPS (80 atoms): 265 s on 4 vCPUs (Intel Xeon).", "r²SCAN-D3 relaxation, 6 runs (80 to 81 atoms): 140 to 714 s each on 16 vCPUs (AMD EPYC, Intel Xeon).", "r²SCAN-D3 single point, 6 runs (80 to 81 atoms): 11 to 51 s each on 16 vCPUs (AMD EPYC, Intel Xeon).", "HSE06 single point, 6 runs (80 to 81 atoms): 29 to 112 s each on 16 vCPUs (AMD EPYC, Intel Xeon)."]}